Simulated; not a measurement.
{"material": "Pnnm RuSb₂(010) on P6₃/mmc MoSe₂(0001)", "family": "junctions of semiconductors and insulators", "design": {"substrate": "MoSe2", "film": "RuSb2", "fit": 1}, "method": "One abrupt interface between two stoichiometric slabs in vacuum, at 0 K, with the film strained to the substrate. Indices are on the axes of each space group's standard setting. Each crystal was relaxed beforehand in r²SCAN+rVV10 in VASP. The learned potential PET-MAD ranked its faces and endings, and with D3 chose the arrangement, and but for magnetic metals and some other magnets set the film's thinning and inner displacements and each slab's far face, which DFT holds as they are. r²SCAN+rVV10 in our DFT code (PAW, 480 eV, dipole correction) relaxed up to 6 Å on each side of the interface, and the same atoms of each slab alone, for up to three pairs of endings. The values are those of the pair with the highest work of separation less the cost of its two cuts, which is the potential's less what the bare slabs gain in DFT. Band edges are those of the unstrained bulk crystals in HSE06, plus any spin–orbit shift from r²SCAN in VASP, lined up by the atoms' potentials in each slab's middle, and followed to the interface along any field there.", "check_against_measurements": {"summary": "The valence offsets were compared with published measurements on 103 pairs, whatever face was measured, and the conduction offsets on 40, many of them derived from measured gaps. They were 0.91 and 0.93 eV off (root mean square). Half of the valence offsets were within 0.38 eV, but 19 missed by over 1 eV, and the worst by 3.9 eV. Sorted afterwards, those with a face that is said to be made neutral by a partly filled plane, or with a warning of a field, did no better than predicting no change, and those with a gap of over 6 eV were about 1.2 eV off. The work and the dipole are unchecked. About a fifth of the library was added after this comparison: most of its magnets, ordered alloys and semimetals, every crystal of over 24 atoms, and those with Pr, Nd or a noble gas.", "properties": {"valence offset": {"bar": "missed, with a mean error in a change of 0.92 eV, against a bar of 0.35 and 1.76 for predicting no change", "least_change_taken_as_resolved": "0.95 eV"}, "conduction offset": {"bar": "missed, with a mean error in a change of 0.70 eV, against a bar of 0.35 and 1.42 for predicting no change", "least_change_taken_as_resolved": "0.95 eV"}}}, "warnings": ["Nothing tests how far the two crystals would react in time, or whether this interface could be grown. Other faces, endings or oxygen contents can give very different values."], "substrate": {"formula": "MoSe2", "space_group": "P6_3/mmc", "lattice_lengths_A": [3.31, 3.31, 13.126], "face": "(0001)", "cells_in_the_ending": 1, "outer_planes_before_relaxing": "Se, Mo at 1.7 Å", "on_the_relaxed_bare_face": "each element's outermost atom lies at a depth of 0.0 Å for Se and 1.7 Å for Mo", "hse06_gap_eV": 1.4, "r2scan_rvv10_gap_without_spin_orbit_coupling_eV": 1.0, "spin_orbit_coupling_included": true, "bare_ionisation_energy_eV": 5.4, "bare_electron_affinity_eV": 4.0}, "film": {"formula": "RuSb2", "space_group": "Pnnm", "lattice_lengths_A": [5.96, 6.696, 3.201], "face": "(010)", "cells_in_the_ending": 1, "outer_planes_before_relaxing": "Sb, Ru at 0.9 Å, Sb at 1.9 Å", "on_the_relaxed_bare_face": "each element's outermost atom lies at a depth of 0.0 Å for Sb and 1.2 Å for Ru", "note": "The lattice lengths are the unstrained crystal's, and the bare levels the strained film's.", "hse06_gap_eV": 0.52, "r2scan_rvv10_gap_without_spin_orbit_coupling_eV": 0.17, "spin_orbit_coupling_included": true, "bare_ionisation_energy_eV": 5.39, "bare_electron_affinity_eV": 4.86}, "fit": "1 cell of RuSb₂(010) on 2 of MoSe₂(0001), with [001] along [11-20], in 19.0 Å² and 45 atoms; the film is strained by +3.4% and −3.8% in the plane and +0.9% along its normal", "values": {"valence_offset_eV": -0.03, "conduction_offset_eV": -0.91, "work_of_separation_J_per_m2": 0.35, "shortest_distance_across_A": 3.52, "interface_dipole_eV": -0.04, "alignment": "between types I and II, as the two valence edges are nearly level"}, "standard_errors": {}, "definitions": {"valence_offset_eV": "The film's valence edge less the substrate's.", "conduction_offset_eV": "The film's conduction edge less the substrate's.", "work_of_separation_J_per_m2": "The energy to part the interface into two relaxed slabs, with the film still strained.", "shortest_distance_across_A": "The shortest distance between an atom of the substrate and one of the film.", "interface_dipole_eV": "How far joining raises the film's levels against the substrate's, from where a common vacuum level puts them."}, "search": ["the learned potential PET-MAD, with D3's dispersion, relaxed 32 placings, and has a work of separation of 0.47 J/m² for this one", "MoSe₂ ends, before relaxing and in one cell of its face, in Se, Mo at 1.7 Å", "RuSb₂ ends, before relaxing and in one cell of its face, in Sb, Ru at 0.9 Å, Sb at 1.9 Å"], "other_endings": [], "bonding": "shortest distance across 3.52 Å (Sb–Se, the film's atom first); contacts within 1.17 times their covalent radii and 0.7 Å of both atoms' shortest: none", "structure": {"cell_A": [[3.31, 0.0, 0.0], [0.0, 5.733, 0.0], [0.0, 0.0, 61.44]], "symbols": "Se Mo Se Se Mo Se Se Mo Se Se Mo Se Se Mo Se Se Mo Se Se Mo Se Se Mo Se Sb Ru Sb Sb Ru Sb Sb Ru Sb Sb Ru Sb Sb Ru Sb Sb Ru Sb Sb Ru Sb", "substrate_atoms": 24, "positions_from_the_learned_potential_A": [[1.66, 0.96, 6.53], [0.0, 1.91, 8.19], [1.66, 0.95, 9.84], [3.31, 1.91, 13.12], [1.66, 0.96, 14.78], [3.31, 1.91, 16.44], [1.66, 0.96, 19.68], [3.31, 1.91, 21.34], [1.66, 0.96, 23.0], [3.29, 1.9, 26.23], [1.63, 0.95, 27.88], [3.29, 1.89, 29.54], [0.0, 3.82, 6.53], [1.66, 4.78, 8.19], [0.0, 3.82, 9.84], [1.66, 4.78, 13.12], [3.31, 3.82, 14.78], [1.66, 4.78, 16.44], [3.31, 3.82, 19.68], [1.66, 4.78, 21.34], [3.31, 3.82, 23.0], [1.63, 4.76, 26.25], [3.29, 3.8, 27.9], [1.63, 4.78, 29.54], [1.62, 1.2, 54.91], [3.27, 5.17, 53.72], [1.62, 3.27, 52.89], [3.27, 0.41, 51.39], [1.61, 2.23, 50.44], [3.27, 4.04, 49.46], [1.61, 1.18, 48.03], [3.27, 5.09, 47.05], [1.61, 3.27, 46.09], [3.27, 0.39, 44.65], [1.61, 2.22, 43.68], [3.27, 4.04, 42.7], [1.61, 1.18, 41.27], [3.27, 5.09, 40.3], [1.61, 3.27, 39.33], [3.27, 0.39, 37.89], [1.61, 2.21, 36.91], [3.27, 4.03, 35.96], [1.61, 1.14, 34.49], [3.27, 5.0, 33.61], [1.62, 3.2, 32.47]], "relaxed_positions_A": [[1.66, 0.96, 6.53], [0.0, 1.91, 8.19], [1.66, 0.95, 9.84], [3.31, 1.91, 13.12], [1.66, 0.96, 14.78], [3.31, 1.91, 16.44], [1.66, 0.96, 19.68], [3.31, 1.91, 21.34], [1.66, 0.96, 23.0], [3.3, 2.02, 26.19], [1.64, 1.06, 27.84], [3.3, 2.0, 29.5], [0.0, 3.82, 6.53], [1.66, 4.78, 8.19], [0.0, 3.82, 9.84], [1.66, 4.78, 13.12], [3.31, 3.82, 14.78], [1.66, 4.78, 16.44], [3.31, 3.82, 19.68], [1.66, 4.78, 21.34], [3.31, 3.82, 23.0], [1.64, 4.87, 26.2], [3.3, 3.92, 27.87], [1.64, 4.9, 29.51], [1.63, 1.1, 54.95], [3.27, 5.08, 53.76], [1.62, 3.18, 52.93], [3.27, 0.31, 51.43], [1.61, 2.13, 50.48], [3.27, 3.95, 49.5], [1.62, 1.09, 48.07], [3.27, 4.99, 47.1], [1.62, 3.17, 46.13], [3.27, 0.3, 44.69], [1.62, 2.13, 43.72], [3.27, 3.95, 42.74], [1.62, 1.09, 41.31], [3.27, 4.99, 40.34], [1.62, 3.17, 39.37], [3.27, 0.3, 37.93], [1.62, 2.11, 36.96], [3.27, 3.92, 36.01], [1.62, 1.05, 34.54], [3.27, 4.9, 33.71], [1.62, 3.16, 32.57]], "largest_force_eV_per_A": 0.033}, "run_times": ["structure search with the learned potential PET-MAD and D3 (45 atoms): 56 s on 16 vCPUs (Intel Xeon).", "r²SCAN+rVV10 potentials and edges of a bulk crystal in our DFT code, 2 runs (6 atoms): 5 s each on 16 vCPUs (AMD EPYC).", "HSE06 band edges of a bulk crystal in our DFT code, 2 runs (6 atoms): 9 to 38 s each on 16 vCPUs (AMD EPYC, Intel Xeon).", "r²SCAN+rVV10 relaxation of a slab in our DFT code, 3 runs (21 to 45 atoms): 29 to 215 s each on 16 vCPUs (AMD EPYC).", "r²SCAN+rVV10 single point of a slab in our DFT code, 3 runs (21 to 45 atoms): 18 to 86 s each on 16 vCPUs (AMD EPYC, Intel Xeon)."]}